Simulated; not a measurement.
{"formula": "Tl2CaOsO6", "space_group": "C2/m", "property": "magnetic ground state among collinear orders", "method": {"name": "r²SCAN", "program": "dft", "known_error": "On insulators without a U in our tests, it told rightly whether a magnet has a net moment or is an antiferromagnet in 124 of 135, missed measured ordered moments by 0.4 μB on average, and gave an order to 9 of 22 that really have none. Its competing phases and elements may have used any of our builds. Put on one zero, their energies agreed within 0.13 meV per atom in nine of ten, but about one magnetic run in fifty ended in another state."}, "notes": ["The values leave out spin–orbit coupling."], "caution": "Some of these results are doubtful; see the notes after them.", "structure": {"cell": {"a": 10.207, "b": 5.888, "c": 5.919, "beta": 125.35}, "sites": [["Tl", "4i", 0.25, 0, 0.7488], ["Ca", "2a", 0, 0, 0], ["Os", "2d", 0, 0.5, 0.5], ["O", "4i", 0.2784, 0, 0.2471], ["O", "8j", 0.0161, 0.2772, 0.2955]], "relaxed_in": "r²SCAN", "starting_structure": "a guess, made by putting other elements into another crystal's structure, and relaxing or resizing it with learned potentials"}, "values": {"magnetic_order": "none", "kind_of_order_is_decided_in_this_method": true, "net_moment_μB_per_formula_unit": 0.0}, "ground_state": {"method": "r²SCAN", "program": "dft", "energy_above_hull_meV_per_atom": 0}, "notes_on_the_results": {"notes": ["No lower state came from starting with parallel spins.", "In r²SCAN, a gap as narrow as this crystal's is often half the real one, or less."]}}